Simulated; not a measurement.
{"formula": "Sc2Pt3In5", "space_group": "Cmc2_1", "property": "plasma frequency and Fermi velocity", "method": {"name": "r²SCAN", "program": "The DFT code and BoltzTraP2 26.3.1", "known_error": "In our tests on 28 metals, its plasma frequencies missed the measured ones by 13% in the median and were mostly too high, most of all in the magnets Fe and FeSn, at 1.7 and 2.6 times the measured."}, "notes": ["BoltzTraP2 interpolated the bands from 1725 irreducible k-points. The sums over the Fermi surface are at 300 K, without spin–orbit coupling. The plasma frequency is Drude's, unscreened. All electrons are taken to have one mean free path λ, which isn't calculated. Correlations that make electrons heavier are left out."], "caution": "The crystal's structure or ground state is in some doubt; see the notes after the results.", "values": {"plasma_frequency_eV": 3.07, "rms_fermi_velocity_1e5_m_per_s": 3.75, "resistivity_times_mean_free_path_1e-16_ohm_m2": 21.3, "lowest_plasma_frequency_eV": 1.97, "highest_plasma_frequency_eV": 4.22, "resistivity_times_mean_free_path_along_best_axis_1e-16_ohm_m2": 12.0, "resistivity_times_mean_free_path_along_worst_axis_1e-16_ohm_m2": 50.6}, "structure": {"cell": {"a": 4.34, "b": 26.329, "c": 7.179}, "sites": [["Sc", "4a", 0, 0.0256, 0], ["Sc", "4a", 0, 0.322, 0.139], ["Pt", "4a", 0, 0.1127, 0.7736], ["Pt", "4a", 0, 0.2726, 0.6373], ["Pt", "4a", 0, 0.4586, 0.7728], ["In", "4a", 0, 0.0951, 0.3886], ["In", "4a", 0, 0.2048, 0.3493], ["In", "4a", 0, 0.2073, 0.9257], ["In", "4a", 0, 0.3774, 0.5389], ["In", "4a", 0, 0.4456, 0.1622]], "relaxed_in": "r²SCAN", "starting_structure": "a guess, made by putting other elements into a known structure and scaling its cell"}, "ground_state": {"method": "r²SCAN", "program": "dft", "energy_above_hull_meV_per_atom": 72, "magnetic_order": "none"}, "notes_on_the_results": {"notes": ["The plasma frequency is 4.22 eV along a, 2.56 along c and 1.97 along b, with a root mean square of 3.07. On their own k-mesh, these sums have 0.52 states per eV and atom at the Fermi level.", "The resistivity times λ is 12.0 × 10⁻¹⁶ Ω m² along a, 26.8 along c and 50.6 along b, with a harmonic mean of 21.3.", "The remaining notes are on the crystal's structure and ground state.", "The crystal's relaxation moved far from the starting structure."]}, "run_times": {"this_property": ["r²SCAN single point with band energies, 11 runs (20 atoms, 120 k-points): from 28 s (bands at 62 k-points) to 4.9 min (bands at 575 k-points) on 16 vCPUs (Intel Xeon), summing to 31 min.", "BoltzTraP2, band interpolation and Boltzmann transport, 5 runs (20 atoms): from 3 s (12 bands, 62 irreducible k-points) to 20 s (13 bands, 1,725 irreducible k-points) on 4 vCPUs (AMD EPYC), summing to 34 s.", "Together these used 8.4 vCPU-hours."]}}